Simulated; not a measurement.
{"series": "Adsorption of CCTBA on β-Ga₂O₃(010)", "what_changes": "how the surface is ended", "about": "These values are gathered from the members' own records, and the series may have further members that aren't given here. A pair of members is compared in the methods that have both. The methods disagree on it if two put it in opposite orders, each by more than any stated margin, and it's otherwise too close to tell if one is within that margin. Signs are counted likewise. A percentage is null where the mean size is within the margin. Agreement between methods doesn't show that they're right.", "quantities": [{"quantity": "adsorption energy, in eV", "methods_and_checks": ["Plane-wave PAW DFT, with one adsorbate in a periodic slab's cell. A learned potential proposed the poses, r²SCAN+rVV10 relaxed the best, and the other functionals took its lowest structure, which they relaxed again on metals and left as it was elsewhere, so another form may be lower in them. Each value is for the lowest structure found in which the adsorbate stays whole, counted from the clean slab and the free adsorbate, and is negative for binding. A member that reacted in every start, or in effect in its lowest structure, is missing. Reactions weren't searched for and no barrier was calculated, so a member with no remark on a lower product may be only metastable too. Members can also differ in their cell, as each one's coverage shows, and unlike surfaces in their slab's thickness and in how fully they're ended."], "members": [{"member": "bare β-Ga₂O₃(010)", "note": "0.7 per nm²; C bonded to the surface's O at 1.34 Å; counted from a metastable form of the clean slab; its class is unchecked against measurements", "r²SCAN+rVV10": -2.28, "rev-vdW-DF2": -1.62, "RPBE-D3": -1.14, "HSE06-D3": -2.28, "ωB97M-V": -2.23}, {"member": "fluorinated β-Ga₂O₃(010), with 2.9 terminal F and 8.7 bridging F per nm²", "note": "0.7 per nm²; O bonded to the surface's Ga at 2.17 Å; counted from a metastable form of the clean slab; its class is unchecked against measurements", "r²SCAN+rVV10": -1.53, "rev-vdW-DF2": -1.02, "RPBE-D3": -0.67, "HSE06-D3": -1.23, "ωB97M-V": -1.4}, {"member": "hydroxylated β-Ga₂O₃(010), with 5.8 terminal OH and 5.8 bridging OH per nm²", "note": "0.7 per nm²; no bond to the surface; counted from a metastable form of the clean slab; its class is unchecked against measurements", "r²SCAN+rVV10": -1.02, "rev-vdW-DF2": -0.75, "RPBE-D3": -0.8, "HSE06-D3": -0.92, "ωB97M-V": -1.0}], "agreement": {"margin": 0.05, "all methods": {"on_each_member's_sign": {"agree": 3, "disagree": 0}, "on_each_pair's_order": {"agree": 2, "disagree": 1}}, "rev-vdW-DF2 against r²SCAN+rVV10": {"on_each_member's_sign": {"agree": 3, "disagree": 0}, "on_each_pair's_order": {"agree": 3, "disagree": 0}, "mean_difference": 0.48, "mean_absolute_difference_as_percent_of_the_mean_size": 29.8, "mean_absolute_difference_in_changes_between_members_as_percent_of_their_mean_size": 31.0}, "RPBE-D3 against r²SCAN+rVV10": {"on_each_member's_sign": {"agree": 3, "disagree": 0}, "on_each_pair's_order": {"agree": 2, "disagree": 1}, "mean_difference": 0.74, "mean_absolute_difference_as_percent_of_the_mean_size": 46.0, "mean_absolute_difference_in_changes_between_members_as_percent_of_their_mean_size": 73.0}, "HSE06-D3 against r²SCAN+rVV10": {"on_each_member's_sign": {"agree": 3, "disagree": 0}, "on_each_pair's_order": {"agree": 3, "disagree": 0}, "mean_difference": 0.133, "mean_absolute_difference_as_percent_of_the_mean_size": 8.3, "mean_absolute_difference_in_changes_between_members_as_percent_of_their_mean_size": 23.8}, "ωB97M-V against r²SCAN+rVV10": {"on_each_member's_sign": {"agree": 3, "disagree": 0}, "on_each_pair's_order": {"agree": 3, "disagree": 0}, "mean_difference": 0.0667, "mean_absolute_difference_as_percent_of_the_mean_size": 4.1, "mean_absolute_difference_in_changes_between_members_as_percent_of_their_mean_size": 8.7}}}]}